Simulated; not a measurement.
{"reaction": "Rh(acac)(cod) + SiH2Cl2 → Rh(SiHCl2)(cod) + Hacac", "what": "Silylation in the gas: the SiHCl2 of SiH2Cl2 takes the place of acac on Rh, and that leaves with its H.", "abbreviations": {"Hacac": "acetylacetone (enol), C5H8O2", "acac": "acetylacetonate, C5H7O2", "cod": "1,5-cyclooctadiene, C8H12"}, "about": "One reaction of two uncharged molecules in the gas. The first is a precursor for atomic layer or chemical vapour deposition, a fragment of one or the product of its earlier exchanges, and the other a co-reactant, etchant, by-product or radical that it may meet. Such reactions run where doses overlap, and are only analogues of those on a surface. The reaction was listed by rule, so the same pair may react faster in another way, and its molecules may never have been made. Each is taken as a monomer, though some, such as BH3 and many of Al's, dimerise. Formulas show which atoms are joined, and no multiple bonds.", "method": {"program": "PySCF 2.15.1, in Gaussian basis sets with density fitting. Elements beyond Kr have scalar-relativistic core potentials, and lighter ones no relativity.", "search": "The learned potential OrbMol-v2 searched each molecule's shapes, conformers and spins. It sought the path from random guesses with the bonds half made, and by drawing the free molecules together, and followed each saddle down on both sides. Isomers of one complex are taken to interconvert freely.", "structures": "The lowest few forms of each molecule and the lowest path's saddles were relaxed in ωB97X-D3(BJ), in def2-TZVP with def2-SVP on C and H. So were that path's intermediates, and the reactants' complex and the deepest one where the potential binds them by over 34 kJ/mol, in one whole spin. That functional also gave the harmonic vibrations (by finite differences), the dipoles, the Mayer bond orders and the Hirshfeld charges, whose free atoms are spherical, spin-restricted Hartree–Fock ones.", "energies": "Single points on those structures in def2-TZVPD, with no counterpoise correction. ωB97M-V is the main method, and each molecule has the spin that is lowest in it. Open shells are unrestricted, and so is a singlet saddle, pair's complex or molecule with a partly filled d shell, where ωB97X-D3(BJ) finds that lower. Those states were tested for stability only in that functional, from which the others start. The d⁰ molecules of Cr, Ru and Os were tested too, unless a doubt says otherwise, but are taken as open shells only where all four functionals prefer that by 8 kJ/mol or more, since exact exchange favours it. Other singlet molecules are restricted and untested. r²SCAN has no exact exchange, and usually puts barriers too low. Spin–orbit coupling is left out, but for the levels of free O, OH and halogen atoms, which are from separate first-order PBE0 runs in our DFT code.", "thermal_terms": "Ideal gases at 1 bar, of rigid rotors with unscaled harmonic vibrations, each in one conformer. The entropy of modes under about 100 cm⁻¹ is damped by Grimme's formula. All the methods share these terms.", "rates": "Transition-state theory from the free reactants over each saddle, with Eckart's tunnelling. That is in series with their meeting, as hard spheres 5 Å across, and with the products' parting, by detailed balance with such a meeting (or for a single product, with its falling apart at kT/h). They're forward rates, in the limit of high pressure, with any complex in a steady state. An error of 10 kJ/mol changes one eightfold at 300 °C. The shared entropies' error can be tenfold too, and isn't in the spread."}, "known_errors": ["Against measurements on small molecules, ωB97M-V missed three of our five marks. Its reaction enthalpies are off by 7 kJ/mol on average (8%) in 27 cases with no transition metal, which passed, and by 20 (24%) in 14 with one, which missed. Its 16 rates of abstraction are off threefold on average, which passed. Its 12 other rates are off twentyfold, and their changes between like cases by 106%, which missed. The worst are its only two of transition metals: Ti(NMe2)4 with NH3 is ten million times too slow, for no known reason, and Fe(CO)4 with H2, which changes spin, 20,000 times too fast. Its 20 activation energies are off by 7 kJ/mol (42%), which missed. In that order CCSD(T), which lacks that Ti case, is off by 6%, 16%, elevenfold, eightfold and 21%. Four more cases have no calculated rate. Nearly all the rates are of silanes and germanes, and none is of Mo, W, Ru, Rh or Ir, nor of an exchange between centres, a silylation, an addition to an oxo or a transfer of O.", "In 47 random cases with a rate, most of them small, a separate search from other random starts gave one over ten times higher in 1 (2%), by 300,000 times, and over ten times lower in 2.", "DFT refines only the potential's lowest saddle for a stage, unless that fails. "], "molecules": {"Rh(acac)(cod)": {"spin": "singlet", "reacting_bonds": ["Rh–O 2.05 Å, order 0.35; summed over that group's 2 donor atoms, 0.70"], "charges_e": ["Rh +0.34"], "dipole_D": 0.47, "symmetry_number": 2}, "SiH2Cl2": {"spin": "singlet", "reacting_bonds": ["H–Si 1.47 Å, order 0.94"], "dipole_D": 1.23, "symmetry_number": 2}, "Rh(SiHCl2)(cod)": {"spin": "singlet", "reacting_bonds": ["Rh–Si 2.24 Å, order 0.90"], "charges_e": ["Rh +0.14"], "dipole_D": 3.97, "symmetry_number": 1}, "Hacac": {"spin": "singlet", "reacting_bonds": ["H–O 1.01 Å, order 0.86"], "dipole_D": 3.23, "symmetry_number": 1}}, "reaction_enthalpy_at_298_K_kJ_mol": {"ωB97M-V": 91.3, "PW6B95-D3(BJ)": 81.6, "PBE0-D3(BJ)": 77.1, "r²SCAN-D4": 93.9, "range": "16.8 kJ/mol, 20% of their mean size", "signs": "agree"}, "of_which_zero_point_kJ_mol": 2.3, "reaction_entropy_at_298_K_J_mol_K": 34.6, "ωB97M-V_reaction_free_energy_at_1_bar_kJ_mol": {"100 °C": 78.6, "200 °C": 75.4, "300 °C": 72.2, "400 °C": 69.1}, "paths": [{"whole_spin": "singlet", "tries": 192, "path": "The lowest found. A lower one may exist.", "stages": [{"saddle_between": "the reactants' complex and an intermediate that of the reacting bonds has only the old Rh–O and the new Rh–Si, by descents in DFT", "imaginary_mode_cm-1": "64i", "enthalpy_over_the_free_reactants_at_298_K_kJ_mol": {"ωB97M-V": 8.6, "PW6B95-D3(BJ)": 8.0, "PBE0-D3(BJ)": 3.6, "r²SCAN-D4": 2.9, "range": "5.7 kJ/mol, of values near zero", "signs": "agree"}, "of_which_zero_point_kJ_mol": 4.5, "entropy_at_298_K_J_mol_K": -186.4, "parting": ["Rh–O 2.04 Å, order 0.40; summed over that group's 2 donor atoms, 0.73", "H–Si 1.51 Å, order 0.74"], "forming": ["Rh–Si 2.68 Å, order 0.33", "H–O 2.48 Å, order 0.00"], "other_bonds_between_the_two": ["Rh–H 1.91 Å, order 0.22"], "charge_on_the_first_reactants_atoms_e": 0.09, "structure_Å": "Rh 0.00 0.00 0.00; C -1.23 3.86 1.51; H -1.40 3.53 2.55; H -1.99 4.59 1.22; H -0.23 4.33 1.48; C -1.22 2.64 0.62; O -0.30 1.79 0.92; C -2.17 2.53 -0.40; H -2.87 3.36 -0.48; C -2.29 1.49 -1.36; C -3.37 1.62 -2.42; H -2.90 1.51 -3.41; H -4.08 0.80 -2.30; H -3.91 2.58 -2.37; O -1.59 0.45 -1.42; C 0.54 -1.52 -1.42; H -0.28 -1.48 -2.14; C 0.29 -2.13 -0.19; H -0.70 -2.58 -0.04; C 1.36 -2.59 0.78; H 1.81 -3.53 0.41; H 0.87 -2.85 1.72; C 2.43 -1.52 1.04; H 3.30 -1.65 0.38; H 2.82 -1.64 2.06; C 1.88 -0.10 0.87; H 1.88 0.51 1.78; C 1.93 0.61 -0.36; H 1.95 1.70 -0.28; C 2.49 0.07 -1.66; H 3.59 0.08 -1.65; H 2.18 0.76 -2.46; C 1.94 -1.33 -1.98; H 1.92 -1.49 -3.07; H 2.61 -2.11 -1.58; Cl -1.68 -2.40 2.91; Si -1.25 -0.48 2.32; H -1.63 -0.51 0.86; H -0.01 -0.12 3.01; Cl -2.71 0.75 3.10"}, {"saddle_between": "an intermediate that of the reacting bonds has only the old Rh–O and the new Rh–Si and the products' complex, by descents on the potential, whose saddle is like this one", "imaginary_mode_cm-1": "116i", "enthalpy_over_the_free_reactants_at_298_K_kJ_mol": {"ωB97M-V": 69.4, "PW6B95-D3(BJ)": 69.5, "PBE0-D3(BJ)": 58.0, "r²SCAN-D4": 54.6, "range": "14.9 kJ/mol, 24% of their mean size", "signs": "agree"}, "of_which_zero_point_kJ_mol": -3.8, "entropy_at_298_K_J_mol_K": -161.4, "parting": ["Rh–O 2.01 Å, order 0.40; summed over that group's 2 donor atoms, 0.46", "H–Si 2.36 Å, order 0.10"], "forming": ["Rh–Si 2.24 Å, order 0.94", "H–O 1.74 Å, order 0.08"], "other_bonds_between_the_two": ["Rh–H 1.51 Å, order 0.77"], "charge_on_the_first_reactants_atoms_e": 0.16, "structure_Å": "Rh 0.00 0.00 0.00; C 2.56 0.22 -4.48; H 3.11 -0.64 -4.89; H 3.26 1.04 -4.27; H 1.83 0.54 -5.24; C 1.83 -0.17 -3.20; O 2.08 0.48 -2.17; C 0.91 -1.27 -3.33; H 0.82 -1.67 -4.34; C 0.16 -1.92 -2.37; C -0.70 -3.10 -2.78; H -1.76 -2.84 -2.60; H -0.57 -3.37 -3.84; H -0.46 -3.96 -2.14; O 0.09 -1.67 -1.10; C 0.52 1.85 0.99; H 0.34 2.66 0.28; C -0.63 1.30 1.56; H -1.58 1.76 1.29; C -0.71 0.44 2.81; H -0.95 1.09 3.68; H -1.58 -0.22 2.69; C 0.53 -0.41 3.12; H 1.32 0.20 3.58; H 0.26 -1.16 3.88; C 1.08 -1.13 1.91; H 0.69 -2.14 1.72; C 2.07 -0.70 1.09; H 2.41 -1.39 0.31; C 2.79 0.62 1.15; H 3.18 0.81 0.14; H 3.67 0.54 1.81; C 1.93 1.82 1.58; H 2.44 2.74 1.26; H 1.86 1.88 2.67; Cl -1.86 2.89 -1.33; Si -1.55 0.84 -1.39; H 0.79 0.77 -1.04; H -1.47 0.51 -2.83; Cl -3.33 -0.02 -0.73"}], "lowest_complexes_found": [{"what": "an intermediate that of the reacting bonds has only the old Rh–O and the new Rh–Si", "enthalpy_over_the_free_reactants_at_298_K_kJ_mol": {"ωB97M-V": -25.4, "PW6B95-D3(BJ)": -14.7, "PBE0-D3(BJ)": -18.9, "r²SCAN-D4": -27.3, "range": "12.6 kJ/mol, 58% of their mean size", "signs": "agree"}, "entropy_at_298_K_J_mol_K": -171.5, "parting": ["Rh–O 2.04 Å, order 0.43; summed over that group's 2 donor atoms, 0.82", "H–Si 2.49 Å, order 0.08"], "forming": ["Rh–Si 2.26 Å, order 0.93", "H–O 2.43 Å, order 0.00"], "other_bonds_between_the_two": ["Rh–H 1.53 Å, order 0.83"], "charge_on_the_first_reactants_atoms_e": 0.24}]}], "rates": {"°C": [100, 200, 300, 400], "log10_rate_constant_cm3_per_molecule_and_s": {"ωB97M-V": [-24.7, -22.6, -21.2, -20.2], "PW6B95-D3(BJ)": [-24.7, -22.6, -21.2, -20.2], "PBE0-D3(BJ)": [-23.1, -21.3, -20.2, -19.3], "r²SCAN-D4": [-22.7, -21.0, -19.9, -19.1], "range": [2.0, 1.6, 1.3, 1.1]}, "ωB97M-V_log10_chance_per_collision": [-15.1, -13.1, -11.7, -10.7], "ωB97M-V_limited_at_300_°C_by": "a saddle", "ωB97M-V_tunnelling_factor_at_the_highest_saddle": [1.0, 1.0, 1.0, 1.0]}, "notes_on_the_results": {"doubts": ["In the product an atom bridges the metal and a Si (Si–Cl 2.19 Å, order 0.83), which its formula doesn't show."]}, "run_times": ["search over shapes, conformers and spins, with the learned potential OrbMol-v2, 2 runs (25 to 35 atoms): 111 to 163 s each on 16 vCPUs (AMD EPYC, Intel Xeon).", "ωB97X-D3(BJ) relaxations and vibrations, and single points in four functionals, in PySCF, 2 runs (25 to 35 atoms): 3,456 to 6,096 s each on 16 vCPUs (AMD EPYC).", "search over shapes, conformers and spins, with the learned potential OrbMol-v2, 2 runs (5 to 15 atoms): 13 to 67 s each on 4 vCPUs (AMD EPYC, Intel Xeon).", "ωB97X-D3(BJ) relaxations and vibrations, and single points in four functionals, in PySCF (5 atoms): 66 s on 4 vCPUs (AMD EPYC).", "ωB97X-D3(BJ) relaxations and vibrations, and single points in four functionals, in PySCF (15 atoms): 399 s on 8 vCPUs (AMD EPYC).", "search for a reaction's path, with the learned potential OrbMol-v2, 2 runs (40 atoms): 3,502 to 3,758 s each on 16 vCPUs (AMD EPYC).", "ωB97X-D3(BJ) saddle search and vibrations, and single points in four functionals, in PySCF, 2 runs (40 atoms): 10,035 to 18,664 s each on 32 vCPUs (AMD EPYC).", "ωB97X-D3(BJ) relaxation of a complex, its vibrations, and single points in four functionals, in PySCF (40 atoms): 10,162 s on 32 vCPUs (AMD EPYC)."]}